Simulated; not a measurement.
{"property": "nucleation of a metal on a surface: a small cluster", "metal": "Ir", "atoms": 2, "substrate": "Si(100)-(2×1), with one F on each dimer atom", "series": ["Ir clusters on Si(100)-(2×1), with one F on each dimer atom, by the number of atoms", "Clusters of 2 atoms on Si(100)-(2×1), with one F on each dimer atom, by the metal", "Clusters of 2 Ir atoms, by the substrate"], "slab": "The slab was cut from the bulk crystal, with 7 atomic layers and an H-capped back. The lowest 2 layers and their H are held. Its cell has 80 atoms.", "method": "Plane-wave PAW DFT, with a dipole correction, a 2×2 k-mesh shifted off Γ and 0.03 eV of Gaussian smearing, from which the energies are extrapolated to none. r²SCAN+rVV10 (cutoff 570 eV) chose the structures. PBEsol (510 eV) and rev-vdW-DF2 (510 eV) relaxed those again wherever they give a value, with no wider search. All are on r²SCAN+rVV10's lattice. HSE06+D3(BJ) (510 eV) gives single points on r²SCAN+rVV10's structures. In the DFT code each final energy had a search for lower electronic states with collinear spins, which doesn't try every magnetic order. There is no spin–orbit, zero-point or thermal term, and no vibrations were calculated. The free atom is in each method's lowest state, which needn't be the real atom's.", "search": "The learned potentials PET-MAD-S v1.6.0 and PET-OMat-S v1.0.0 (with D3) and a third one relaxed 430 random, grown and altered starts, and any that split or came within 4.3 Å of its periodic image was dropped. r²SCAN+rVV10 at 450 eV on a 1×1 k-mesh shifted off Γ began to relax 8 of their low structures, and went on with 4, of which 1 had the full settings. A potential also chose some of the relaxations' steps, but every structure here ends on DFT's own forces (at most 0.06 eV/Å, or 0.08 in the other relaxed methods).", "definitions": "On the learned potentials most of this metal's clusters break bonds of this surface, so flat and heaped ones aren't compared. The energies are of the lowest structure that was met by relaxing clusters onto the surface, and include any reaction, so the binding against free atoms is only a lower bound. A positive binding is a gain.", "known_errors": "This method missed our own marks against measurements. In r²SCAN+rVV10, dimers' binding on metals had a median error of 47% (0.09 eV; always guessing the measured median gives 34%), too strong in 6 of 14, with the right sign in 10 of 11 changes over 0.1 eV. Lone atoms' binding, nearly all on metals, had a median error of 26% (0.53 eV; always guessing the measured median gives 15%), too strong in 21 of 26, with the right sign in 48 of 62 changes over 0.1 eV. Whether the flat cluster of six is the lower gave the observed wetting in 50 of 59 pairs, and wrongly said 'wets' in 9 and 'does not wet' in 0, while guessing that metals alone are wetted gets 50. No nitride, silica or passivated face was among these. A search of twice the effort from another seed, on 5 random pairs of this sort, ended over 0.1 eV lower for 3 of 10 structures and as much higher for 1 (by at most 0.6 eV, or 4% of that one's binding against free atoms).", "doubts": ["Some of these results are doubtful; see the notes after them."], "energies_eV": {"energy per atom over the bulk metal": {"r²SCAN+rVV10": 1.28, "PBEsol": 1.07, "rev-vdW-DF2": 1.35}, "binding per atom, against free atoms": {"r²SCAN+rVV10": 6.3, "PBEsol": 7.3, "rev-vdW-DF2": 6.36, "HSE06+D3(BJ)": 5.93}}, "structures_in_r²SCAN+rVV10": {"surface_cell_ang": [[10.87, 0.0], [0.0, 10.87]], "lowest": {"shape": "a line", "distances_between_neighbours_ang": [2.77], "each_atom's_nearest_in_the_slab_ang": ["Si 2.34, Si 2.34, Si 2.39, Si 2.39, Si 2.45", "Si 2.41, Si 2.42, Si 2.42, Si 2.44, Si 2.44, Si 2.48"], "heights_over_the_clean_slab's_highest_atom_but_H_ang": [-1.77, -1.69], "slab_bonds_parted": {"Si–Si": 1}, "largest_move_of_a_slab_atom_but_H_ang": 1.06, "bader_charge_e": -2.95, "atoms'_Hirshfeld_moments_muB": [0.0, 0.0], "moment_of_the_cell_muB": 0.0, "highest_filled_and_lowest_empty_level_on_the_mesh_from_the_vacuum_eV": [-6.31, -5.72], "binding_within_the_cluster_lifted_off_and_frozen_eV": 2.58, "binding_of_that_frozen_cluster_to_the_slab_eV": 10.01, "distance_to_its_periodic_image_ang": 9.1, "atoms_from_its_middle_ang": ["Ir 0.98 0.98 -0.04", "Ir -0.98 -0.98 0.04"], "nearest_slab_atoms_ang": ["Si -1.27 1.38 0.47", "Si 1.39 -1.27 0.45", "Si 0.14 2.98 -1.04", "Si 2.98 0.13 -1.03", "Si -1.16 -1.16 -2.35", "Si -2.74 0.32 -1.03", "Si 0.31 -2.73 -1.06", "Si 1.46 1.46 -2.39", "Si -1.49 -3.39 0.31", "Si -3.39 -1.50 0.31", "Si 1.93 3.68 0.27", "Si 3.69 1.92 0.27"]}}, "states_in_HSE06+D3(BJ)": {"lowest": {"moment_of_the_cell_muB": 0.0, "highest_filled_and_lowest_empty_level_on_the_mesh_from_the_vacuum_eV": [-6.62, -5.62]}, "clean slab": {"band_edges_from_the_vacuum_on_a_2x2_mesh_through_Gamma_eV": [-7.05, -5.41]}}, "lone_adatom": {"in_r²SCAN+rVV10": {"each_atom's_nearest_in_the_slab_ang": ["Si 2.33, Si 2.39, Si 2.40, Si 2.44, Si 2.45, Si 2.49"], "heights_over_the_clean_slab's_highest_atom_but_H_ang": [-1.83], "slab_bonds_parted": {"Si–Si": 3}, "largest_move_of_a_slab_atom_but_H_ang": 1.06, "bader_charge_e": -1.88, "atoms'_Hirshfeld_moments_muB": [0.3], "moment_of_the_cell_muB": 1.0, "highest_filled_and_lowest_empty_level_on_the_mesh_from_the_vacuum_eV": [-6.46, -6.11]}}, "free_atom's_unpaired_electrons": {"r²SCAN+rVV10": 3.0, "PBEsol": 3.0, "rev-vdW-DF2": 3.0, "HSE06+D3(BJ)": 3.0}, "bulk_metal_cohesive_energy_eV": {"r²SCAN+rVV10": 7.58, "PBEsol": 8.38, "rev-vdW-DF2": 7.71}, "clean_slab_in_r²SCAN+rVV10": {"band_edges_from_the_vacuum_on_a_2x2_mesh_through_Gamma_eV": [-6.68, -5.48]}, "notes_on_the_results": {"doubts": ["The lone adatom lies 1.8 Å below the slab's highest atom but H, and so in the surface or a hollow of it.", "An atom of the lowest cluster lies 1.8 Å below the slab's highest atom but H, and so in the surface or a hollow of it.", "The cluster that the energies use lies wholly beneath the slab's top layer, so they say nothing of how the metal binds to this surface or wets it.", "Where a surface reacts, a wider search often finds a lower lone adatom, and this one has had none. So no binding of a lone adatom, or against one, is given.", "On the learned potentials, bonds of the slab parted under 100% of the clusters of four that were let down on it. Such structures are many, so a lower one may well have been missed, for the lone adatom too."]}, "run_times": ["relaxations with a learned potential, and not DFT, 3 runs (81 to 82 atoms): 11 to 23 s each on one shared H100.", "search for a cluster's structures on the learned potential PET-MAD-S v1.6.0, 2 runs (81 to 82 atoms): 381 to 1,499 s each on 8 vCPUs (AMD EPYC).", "search for a cluster's structures on the learned potential PET-OMat-S v1.0.0, 2 runs (81 to 82 atoms): 335 to 962 s each on 8 vCPUs (AMD EPYC).", "r²SCAN+rVV10 points of a first look at a cluster, in the DFT code, 11 runs (81 to 82 atoms): 117 to 256 s each on 8 vCPUs (AMD EPYC 9755, Intel Xeon).", "r²SCAN+rVV10 points of a first look at a cluster (first steps chosen on PET-MAD-S v1.6.0, corrected to them), in the DFT code, 2 runs (81 to 82 atoms): 166 to 216 s each on 8 vCPUs (AMD EPYC 9755, Intel Xeon).", "r²SCAN+rVV10 points of a first look at a cluster (first steps chosen on PET-OMat-S v1.0.0, corrected to them), in the DFT code, 3 runs (81 to 82 atoms): 124 to 211 s each on 8 vCPUs (AMD EPYC 9755).", "r²SCAN+rVV10 points that relax a cluster, in the DFT code, 5 runs (81 to 82 atoms): 37 to 430 s each on 8 vCPUs (AMD EPYC 9755, Intel Xeon).", "r²SCAN+rVV10 points that relax a cluster, with the search for lower states, in the DFT code, 2 runs (81 to 82 atoms): 292 to 346 s each on 16 vCPUs (AMD EPYC, Intel Xeon).", "PBEsol points that relax a cluster, with the search for lower states, in the DFT code, 2 runs (81 to 82 atoms): 97 to 103 s each on 16 vCPUs (Intel Xeon).", "rev-vdW-DF2 points that relax a cluster, with the search for lower states, in the DFT code, 2 runs (81 to 82 atoms): 120 to 156 s each on 16 vCPUs (AMD EPYC).", "HSE06+D3(BJ) single point of a cluster on its slab, with the search for lower states, in the DFT code, 2 runs (81 to 82 atoms): 945 to 1,106 s each on 32 vCPUs (AMD EPYC 9755, Intel Xeon).", "r²SCAN+rVV10 single points of a cluster lifted off its slab, with the search for lower states, in the DFT code (2 atoms): 414 s on 8 vCPUs (Intel Xeon).", "r²SCAN+rVV10 relaxation of a clean slab (80 atoms): 131 s on 16 vCPUs (Intel Xeon).", "test of whether clusters break a slab's bonds, on the learned potential PET-MAD-S v1.6.0 (84 atoms): 219 s on 4 vCPUs (Intel Xeon).", "test of whether clusters break a slab's bonds, on the learned potential PET-OMat-S v1.0.0 (84 atoms): 157 s on 4 vCPUs (Intel Xeon).", "drawing of a cluster's random starts, 5 runs (81 to 83 atoms): 2 to 4 s each on 4 vCPUs (AMD EPYC, Intel Xeon).", "r²SCAN+rVV10 points that relax a cluster (first steps chosen on PET-OMat-S v1.0.0, corrected to them), in the DFT code, 2 runs (81 atoms): 306 to 619 s each on 8 vCPUs (AMD EPYC 9755, Intel Xeon).", "PBEsol relaxation of a clean slab, 2 runs (80 atoms): 22 to 46 s each on 16 vCPUs (AMD EPYC, Intel Xeon 6975P-C).", "rev-vdW-DF2 relaxation of a clean slab, 2 runs (80 atoms): 29 to 92 s each on 16 vCPUs (Intel Xeon).", "r²SCAN+rVV10 single point of a clean slab, with the search for lower states, in the DFT code (80 atoms): 118 s on 16 vCPUs (Intel Xeon).", "r²SCAN+rVV10 states of a free atom in the DFT code (1 atoms): 242 s on 8 vCPUs (AMD EPYC).", "r²SCAN+rVV10 relaxation of a bulk metal in the DFT code (1 atoms): 12 s on 8 vCPUs (AMD EPYC).", "r²SCAN+rVV10 single point of a clean slab, for its band edges, in the DFT code (80 atoms): 17 s on 32 vCPUs (Intel Xeon).", "PBEsol single point of a clean slab, with the search for lower states, in the DFT code (80 atoms): 43 s on 16 vCPUs (Intel Xeon).", "PBEsol states of a free atom in the DFT code (1 atoms): 33 s on 8 vCPUs (AMD EPYC).", "PBEsol relaxation of a bulk metal in the DFT code (1 atoms): 8 s on 8 vCPUs (AMD EPYC).", "rev-vdW-DF2 single point of a clean slab, with the search for lower states, in the DFT code (80 atoms): 142 s on 16 vCPUs (Intel Xeon).", "rev-vdW-DF2 states of a free atom in the DFT code (1 atoms): 81 s on 8 vCPUs (AMD EPYC).", "rev-vdW-DF2 relaxation of a bulk metal in the DFT code (1 atoms): 10 s on 8 vCPUs (AMD EPYC).", "HSE06+D3(BJ) single point of a clean slab, with the search for lower states, in the DFT code (80 atoms): 447 s on 32 vCPUs (Intel Xeon).", "HSE06+D3(BJ) states of a free atom in the DFT code (1 atoms): 86 s on 8 vCPUs (AMD EPYC).", "HSE06+D3(BJ) single point of a clean slab, for its band edges, in the DFT code (80 atoms): 26 s on 32 vCPUs (AMD EPYC 9755)."]}